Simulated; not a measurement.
{"formula": "BaBiF7", "space_group": "Pa-3", "property": "elastic stiffness", "method": {"name": "r²SCAN, from the stresses under strains of about 1% with the atoms relaxed, at 0 K", "program": "dft", "known_error": "In our tests of r²SCAN on semiconductors and insulators without moments, the bulk modulus was typically 6% from the measured one (167 crystals), and the shear modulus 4%, mostly too high (57)."}, "notes": ["The constants are the independent ones, in Voigt's notation.", "The first three moduli are a polycrystal's, as Hill's means of Reuss's and Voigt's bounds, and they give the sound speeds and the Debye temperature. The hydrostatic bulk modulus is a single crystal's, in the limit of zero pressure. The minimum conductivity is Cahill's estimate of what vibrations alone would carry in the same solid fully disordered, at high temperature, and isn't the crystal's.", "An elastically stable crystal can still have unstable vibrations.", "The values leave out spin–orbit coupling.", "The remaining notes are on the crystal's structure and ground state.", "The gap of a halide in r²SCAN is typically 25 to 35% too narrow, by our tests."], "structure": {"cell": {"a": 10.051}, "sites": [["Ba", "4a", 0, 0, 0], ["Ba", "4b", 0.5, 0.5, 0.5], ["Bi", "8c", 0.2225, 0.2225, 0.2225], ["F", "8c", 0.3396, 0.3396, 0.3396], ["F", "24d", 0.0466, 0.1158, 0.2552], ["F", "24d", 0.097, 0.1268, 0.7729]], "relaxed_in": "r²SCAN", "starting_structure": "a guess, made by putting other elements into another crystal's structure, and relaxing or resizing it with learned potentials"}, "values": {"bulk_modulus_GPa": 50.7, "shear_modulus_GPa": 22.4, "young_modulus_GPa": 58.5, "poisson_ratio": 0.31, "elastically_stable": true, "elastic_constants_GPa": {"C11": 68.5, "C12": 41.8, "C44": 31.6}, "density_g_per_cm3": 6.27, "hydrostatic_bulk_modulus_GPa": 50.7, "bulk_modulus_bounds_GPa": [50.7, 50.7], "shear_modulus_bounds_GPa": [20.4, 24.3], "universal_anisotropy_index": 0.95, "bulk_over_shear_modulus": 2.27, "young_moduli_along_x_y_z_GPa": [36.8, 36.8, 36.8], "linear_compressibilities_along_x_y_z_per_TPa": [6.57, 6.57, 6.57], "longitudinal_sound_speed_km_per_s": 3.58, "transverse_sound_speed_km_per_s": 1.89, "mean_sound_speed_km_per_s": 2.11, "debye_temperature_K": 260, "minimum_lattice_thermal_conductivity_W_per_m_K": 0.7}, "ground_state": {"method": "r²SCAN", "program": "dft", "energy_above_hull_meV_per_atom": 0, "magnetic_order": "none"}, "run_times": {"this_property": ["r²SCAN relaxation in a fixed cell for the elastic constants, 3 runs (72 atoms, 3×3×3 k-mesh): from 9 s (1 step) to 76 s (5 steps) on 16 vCPUs, summing to 2.2 min."]}}